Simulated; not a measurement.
{"material": "P-3m1 Ni₂In₃(10-10) on F-43m ZnSe(110)", "family": "metals on semiconductors and insulators", "design": {"substrate": "ZnSe", "film": "Ni2In3", "fit": 1}, "method": "One abrupt interface between two stoichiometric slabs in vacuum, at 0 K, with the film strained to the substrate. Indices are on the axes of each space group's standard setting. Each crystal was relaxed beforehand in r²SCAN+rVV10 in VASP. The learned potential PET-MAD ranked its faces and endings, and with D3 chose the arrangement, and but for magnetic metals and some other magnets set the film's thinning and inner displacements and each slab's far face, which DFT holds as they are. r²SCAN+rVV10 in our DFT code (PAW, 480 eV, dipole correction) relaxed up to 6 Å on each side of the interface, and the same atoms of each slab alone, for up to three pairs of endings. The values are those of the pair with the highest work of separation less the cost of its two cuts, which is the potential's less what the bare slabs gain in DFT. Band edges are those of the unstrained bulk crystals in HSE06, plus any spin–orbit shift from r²SCAN in VASP, lined up by the atoms' potentials in each slab's middle, and followed to the interface along any field there.", "check_against_measurements": {"summary": "The barriers were compared with published measurements on 249 pairs, whatever face was measured and with a pair's two barriers related by its measured gap, and were 0.45 eV off for electrons and 0.53 for holes (root mean square), with the largest misses on wide gaps. Their differences between two substrates under one metal beat predicting none, though for electrons only narrowly without the gaps of over 5 eV, but those between two metals on one substrate didn't: they were 0.44 eV off against 0.38, though 70% of those measured at 0.2 eV or more had the right sign. The works were compared with those of 62 pairs, mostly from liquid drops on ceramics or glass and then raised by 28% (the median by which the solid metals' calculated surface energies exceed their liquids' measured surface tensions), and were 0.76 J/m² too high on average, most of all on nitrides, SiC and diamond, and their differences were worse than predicting none (1.04 against 0.54 J/m²). The dipole is unchecked. Where two metals' barriers were calculated to differ by 0.65 eV or more, the measured difference was typically a third of that, so a ranking of metals is the calculation's, and may not hold in real contacts. The 25 electron barriers that were calculated at 0.6 eV or less, with 1.5 eV or more for holes, were 0.5 eV too low on average. About a fifth of the library was added after this comparison: most of its magnets, ordered alloys and semimetals, every crystal of over 24 atoms, and those with Pr, Nd or a noble gas. Eleven electron barriers with those metals, seven of them Cr's, were then 0.77 eV off, or 0.43 without Cr on BN, which was 2.2 eV too low. Three more were stopped unfinished.", "properties": {"electron barrier": {"bar": "missed, with an error in a change of substrate of 0.63 eV, against a bar of 0.40 and 1.31 for predicting no change", "least_change_taken_as_resolved": "0.65 eV"}, "hole barrier": {"bar": "missed, with an error in a change of substrate of 0.80 eV, against a bar of 0.40 and 1.71 for predicting no change", "least_change_taken_as_resolved": "0.8 eV"}}, "failed": {"a barrier's change between two metals on one substrate": "an error of 0.44 eV, against a bar of 0.40 and 0.38 for predicting no change", "work of separation": "an error in a change of 1.04 J/m², against a bar of 0.45 and 0.54 for predicting no change"}}, "known_limit": "Against measurements of liquid metals on crystals with a gap, this method's works of separation did worse than predicting no change. They are those of ideal, clean faces, and can be many times the measured ones, above all on diamond, SiC and nitrides. Our DFT code often warns that a k-mesh, which is shifted off Γ, lacks the crystal's symmetry. For 107 bulk crystals with that warning, the HSE06 gaps were within 0.1 eV of VASP's. Its effect on the slabs is untested.", "warnings": ["Nothing tests how far the two crystals would react in time, or whether this interface could be grown. Other faces, endings or oxygen contents can give very different values."], "substrate": {"formula": "ZnSe", "space_group": "F-43m", "lattice_lengths_A": [5.645, 5.645, 5.645], "face": "(110)", "cells_in_the_ending": 1, "outer_planes_before_relaxing": "ZnSe, ZnSe at 2.0 Å", "on_the_relaxed_bare_face": "each element's outermost atom lies at a depth of 0.0 Å for Se and 0.6 Å for Zn", "hse06_gap_eV": 2.34, "r2scan_rvv10_gap_without_spin_orbit_coupling_eV": 1.87, "spin_orbit_coupling_included": true, "bare_ionisation_energy_eV": 6.18, "bare_electron_affinity_eV": 3.83}, "film": {"formula": "Ni2In3", "space_group": "P-3m1", "lattice_lengths_A": [4.377, 4.377, 5.264], "face": "(10-10)", "cells_in_the_ending": 1, "outer_planes_before_relaxing": "NiIn, NiIn at 1.3 Å, In at 2.5 Å", "on_the_relaxed_bare_face": "each element's outermost atom lies at a depth of 0.0 Å for In and 0.3 Å for Ni", "note": "The lattice lengths are the unstrained crystal's, and the bare levels the strained film's.", "bare_work_function_eV": 4.33}, "fit": "4 cells of Ni₂In₃(10-10) on 4 of ZnSe(110), with [1-21-3] along [1-1-2], in 90.1 Å² and 160 atoms; the film is strained by +1.1% and −3.3% in the plane and +1.1% along its normal", "values": {"electron_barrier_eV": 0.99, "hole_barrier_eV": 1.36, "work_of_separation_J_per_m2": 0.89, "shortest_distance_across_A": 2.34, "interface_dipole_eV": -0.49}, "standard_errors": {}, "definitions": {"electron_barrier_eV": "The substrate's conduction edge less the Fermi level.", "hole_barrier_eV": "The Fermi level less the substrate's valence edge.", "work_of_separation_J_per_m2": "The energy to part the interface into two relaxed slabs, with the film still strained.", "shortest_distance_across_A": "The shortest distance between an atom of the substrate and one of the film.", "interface_dipole_eV": "How far joining raises the film's levels against the substrate's, from where a common vacuum level puts them."}, "search": ["the learned potential PET-MAD, with D3's dispersion, relaxed 32 placings of 2 pairs of endings, and has a work of separation of 0.94 J/m² for this one", "ZnSe ends, before relaxing and in one cell of its face, in ZnSe, ZnSe at 2.0 Å", "Ni₂In₃ ends, before relaxing and in one cell of its face, in NiIn, NiIn at 1.3 Å, In at 2.5 Å"], "other_endings": ["in the same DFT with Ni₂In₃ ending in In, NiIn at 1.3 Å, NiIn at 2.5 Å, which ranks 0.31 J/m² behind: electron barrier 1.03 eV, hole barrier 1.32 eV, dipole −0.67 eV and work of separation 0.58 J/m², with a bare work function of 4.19 eV for Ni₂In₃ and In–Se nearest across (its joined cell's furthest atom, of Zn, moved 0.86 Å)"], "bonding": "shortest distance across 2.34 Å (Ni–Se, the film's atom first); contacts within 1.17 times their covalent radii and 0.7 Å of both atoms' shortest: Ni–Se 3.3 per nm² at 2.34–2.61 Å, Ni–Zn 5.5 per nm² at 2.40–2.71 Å, In–Se 3.3 per nm² at 2.66–2.97 Å, In–Zn 3.3 per nm² at 2.71–3.08 Å", "structure": {"cell_A": [[3.991, 5.645, 0.0], [-11.974, 5.645, 0.0], [0.0, 0.0, 48.0]], "symbols": "Zn Se Zn Se Zn Se Zn Se Zn Se Zn Se Zn Se Zn Se Zn Se Zn Se Zn Se Zn Se Zn Se Zn Se Zn Se Zn Se Zn Se Zn Se Zn Se Zn Se Zn Se Zn Se Zn Se Zn Se Zn Se Zn Se Zn Se Zn Se Zn Se Zn Se Zn Se Zn Se Zn Se Zn Se Zn Se Zn Se Zn Se Zn Se Zn Se Zn Se In Ni In Ni In In Ni In Ni In In Ni In Ni In In Ni In Ni In In Ni In Ni In In Ni In Ni In In Ni In Ni In In Ni In Ni In In Ni In Ni In In Ni In Ni In In Ni In Ni In In Ni In Ni In In Ni In Ni In In Ni In Ni In In Ni In Ni In In Ni In Ni In", "substrate_atoms": 80, "positions_from_the_learned_potential_A": [[-5.99, 8.88, 7.54], [-7.99, 4.36, 6.91], [-7.98, 5.63, 8.98], [-5.99, 7.05, 9.08], [-5.99, 8.48, 11.08], [-7.98, 9.9, 11.03], [-7.98, 5.64, 13.05], [-5.99, 7.06, 13.05], [-5.99, 8.47, 15.04], [-7.98, 9.88, 15.04], [-7.98, 5.64, 17.04], [-5.99, 7.06, 17.04], [-5.99, 8.47, 19.03], [-7.98, 9.88, 19.03], [-8.01, 5.62, 20.99], [-6.01, 7.01, 21.0], [-6.03, 8.4, 22.98], [-8.0, 9.83, 23.02], [-8.14, 5.85, 24.32], [-6.06, 6.83, 24.87], [-5.99, 3.24, 7.54], [-3.99, 4.36, 6.91], [-3.99, 5.63, 8.98], [-2.0, 7.05, 9.08], [-5.99, 2.83, 11.08], [-7.98, 4.25, 11.03], [-3.99, 5.64, 13.05], [-2.0, 7.06, 13.05], [-2.0, 8.47, 15.04], [-7.98, 4.23, 15.04], [-3.99, 5.64, 17.04], [-2.0, 7.06, 17.04], [-5.99, 2.82, 19.03], [-7.98, 4.23, 19.03], [-3.97, 5.65, 21.06], [-1.96, 7.06, 21.04], [-5.77, 2.89, 22.97], [-7.98, 4.03, 22.88], [-4.47, 4.96, 25.7], [-1.69, 7.36, 25.1], [1.99, 3.24, 7.54], [-7.99, 10.0, 6.91], [-7.98, 11.28, 8.98], [-9.98, 7.05, 9.08], [2.0, 2.83, 11.08], [0.0, 4.25, 11.03], [0.0, 0.0, 13.05], [-9.98, 7.06, 13.05], [2.0, 2.82, 15.04], [0.0, 4.23, 15.04], [0.0, 0.0, 17.04], [-9.98, 7.06, 17.04], [2.0, 2.82, 19.03], [0.0, 4.23, 19.03], [3.97, 5.63, 21.02], [-10.0, 7.05, 21.06], [1.89, 2.89, 22.99], [-0.02, 4.33, 23.13], [-0.04, 0.05, 24.91], [-10.01, 7.07, 25.12], [-2.0, 3.24, 7.54], [-0.0, 4.36, 6.91], [0.0, 5.63, 8.98], [-2.0, 1.41, 9.08], [-1.99, 2.83, 11.08], [-3.99, 4.25, 11.03], [0.0, 5.64, 13.05], [-2.0, 1.41, 13.05], [-2.0, 2.82, 15.04], [-3.99, 4.23, 15.04], [0.0, 5.64, 17.04], [-2.0, 1.41, 17.04], [-2.0, 2.82, 19.03], [-3.99, 4.23, 19.03], [0.02, 5.63, 21.05], [-1.99, 1.41, 21.0], [-2.01, 2.94, 22.87], [-3.92, 4.41, 23.17], [0.07, 5.57, 25.39], [-2.02, 1.49, 24.78], [0.74, 6.5, 41.09], [-3.37, 3.07, 39.79], [-0.86, 3.78, 39.95], [-0.26, 6.23, 38.53], [-2.75, 5.5, 38.45], [0.9, 4.29, 37.26], [-3.84, 5.21, 35.95], [-1.33, 5.93, 35.96], [-4.77, 2.7, 34.71], [-3.29, 7.63, 34.69], [0.43, 6.42, 33.43], [-3.35, 3.09, 32.15], [-0.84, 3.81, 32.16], [-0.31, 6.25, 30.9], [-2.8, 5.51, 30.82], [-4.03, 2.91, 29.56], [-3.84, 5.17, 28.1], [-1.33, 5.97, 28.25], [-4.78, 2.81, 27.02], [-3.45, 7.69, 27.07], [-5.24, 9.32, 41.09], [-9.36, 5.9, 39.79], [-6.85, 6.6, 39.95], [-6.25, 9.05, 38.53], [-8.74, 8.32, 38.45], [-5.09, 7.12, 37.26], [-9.83, 8.03, 35.95], [-7.31, 8.75, 35.96], [-10.76, 5.53, 34.71], [2.69, 4.8, 34.69], [-5.56, 9.25, 33.43], [-9.34, 5.91, 32.15], [-6.83, 6.63, 32.16], [-6.27, 9.05, 30.9], [-8.75, 8.32, 30.81], [-10.18, 5.7, 29.65], [-9.85, 8.1, 28.41], [-7.26, 8.83, 28.11], [-10.83, 5.61, 27.1], [2.58, 4.81, 27.08], [-10.23, 7.91, 41.09], [1.62, 4.48, 39.79], [-7.84, 10.83, 39.95], [0.73, 1.99, 38.53], [-1.76, 1.27, 38.45], [-10.08, 5.7, 37.26], [1.15, 6.62, 35.95], [-0.33, 1.7, 35.96], [0.22, 4.12, 34.71], [-2.3, 3.39, 34.69], [1.43, 2.19, 33.43], [1.64, 4.5, 32.15], [-7.83, 10.86, 32.16], [0.71, 2.0, 30.94], [-1.8, 1.28, 30.87], [0.91, 4.33, 29.69], [1.12, 6.61, 28.38], [-0.36, 1.76, 28.33], [0.18, 4.11, 27.29], [-2.25, 3.35, 26.82], [-4.25, 5.09, 41.09], [-4.37, 7.31, 39.79], [-1.86, 8.01, 39.95], [-5.25, 4.82, 38.53], [-7.74, 4.09, 38.45], [-4.09, 2.88, 37.26], [-4.84, 9.44, 35.95], [-6.32, 4.52, 35.96], [-5.77, 6.94, 34.71], [-8.28, 6.21, 34.69], [-4.56, 5.01, 33.43], [-4.35, 7.32, 32.15], [-1.84, 8.04, 32.16], [-5.26, 4.79, 30.9], [-7.78, 4.1, 30.87], [-5.12, 7.09, 29.63], [-4.83, 9.46, 28.38], [-6.3, 4.47, 28.33], [-5.82, 6.84, 27.18], [-8.34, 6.23, 27.39]], "relaxed_positions_A": [[-5.99, 8.88, 7.54], [-7.99, 4.36, 6.91], [-7.98, 5.63, 8.98], [-5.99, 7.05, 9.08], [-5.99, 8.48, 11.08], [-7.98, 9.9, 11.03], [-7.98, 5.64, 13.05], [-5.99, 7.06, 13.05], [-5.99, 8.47, 15.04], [-7.98, 9.88, 15.04], [-7.98, 5.64, 17.04], [-5.99, 7.06, 17.04], [-5.99, 8.47, 19.03], [-7.98, 9.88, 19.03], [-8.02, 5.63, 20.99], [-6.02, 7.02, 20.99], [-6.04, 8.41, 22.98], [-8.01, 9.84, 23.02], [-8.15, 5.88, 24.32], [-6.04, 6.82, 24.84], [-5.99, 3.24, 7.54], [-3.99, 4.36, 6.91], [-3.99, 5.63, 8.98], [-2.0, 7.05, 9.08], [-5.99, 2.83, 11.08], [-7.98, 4.25, 11.03], [-3.99, 5.64, 13.05], [-2.0, 7.06, 13.05], [-2.0, 8.47, 15.04], [-7.98, 4.23, 15.04], [-3.99, 5.64, 17.04], [-2.0, 7.06, 17.04], [-5.99, 2.82, 19.03], [-7.98, 4.23, 19.03], [-3.97, 5.66, 21.06], [-1.96, 7.07, 21.03], [-5.78, 2.9, 22.97], [-7.99, 4.06, 22.88], [-4.52, 4.92, 25.73], [-1.72, 7.36, 25.08], [1.99, 3.24, 7.54], [-7.99, 10.0, 6.91], [-7.98, 11.28, 8.98], [-9.98, 7.05, 9.08], [2.0, 2.83, 11.08], [0.0, 4.25, 11.03], [0.0, 0.0, 13.05], [-9.98, 7.06, 13.05], [2.0, 2.82, 15.04], [0.0, 4.23, 15.04], [0.0, 0.0, 17.04], [-9.98, 7.06, 17.04], [2.0, 2.82, 19.03], [0.0, 4.23, 19.03], [3.97, 5.63, 21.04], [-10.0, 7.06, 21.05], [1.88, 2.9, 22.99], [-0.02, 4.35, 23.14], [-0.05, 0.06, 24.92], [-10.02, 7.1, 25.1], [-2.0, 3.24, 7.54], [-0.0, 4.36, 6.91], [0.0, 5.63, 8.98], [-2.0, 1.41, 9.08], [-1.99, 2.83, 11.08], [-3.99, 4.25, 11.03], [0.0, 5.64, 13.05], [-2.0, 1.41, 13.05], [-2.0, 2.82, 15.04], [-3.99, 4.23, 15.04], [0.0, 5.64, 17.04], [-2.0, 1.41, 17.04], [-2.0, 2.82, 19.03], [-3.99, 4.23, 19.03], [0.02, 5.63, 21.06], [-1.99, 1.42, 20.98], [-2.01, 2.95, 22.87], [-3.92, 4.42, 23.16], [0.05, 5.62, 25.45], [-2.03, 1.5, 24.78], [0.74, 6.48, 41.1], [-3.37, 3.06, 39.8], [-0.86, 3.76, 39.96], [-0.26, 6.21, 38.54], [-2.75, 5.49, 38.46], [0.9, 4.28, 37.27], [-3.84, 5.2, 35.96], [-1.33, 5.92, 35.97], [-4.77, 2.69, 34.72], [-3.29, 7.61, 34.7], [0.43, 6.41, 33.44], [-3.35, 3.07, 32.15], [-0.84, 3.8, 32.17], [-0.29, 6.25, 30.91], [-2.78, 5.5, 30.82], [-4.01, 2.91, 29.56], [-3.83, 5.18, 28.11], [-1.34, 5.98, 28.26], [-4.78, 2.81, 27.04], [-3.47, 7.69, 27.06], [-5.24, 9.31, 41.1], [-9.36, 5.88, 39.8], [-6.84, 6.58, 39.96], [-6.25, 9.04, 38.54], [-8.74, 8.31, 38.46], [-5.09, 7.1, 37.27], [-9.83, 8.02, 35.96], [-7.31, 8.74, 35.97], [-10.76, 5.51, 34.72], [2.7, 4.79, 34.7], [-5.56, 9.23, 33.44], [-9.34, 5.89, 32.15], [-6.83, 6.62, 32.17], [-6.25, 9.05, 30.9], [-8.74, 8.32, 30.83], [-10.16, 5.69, 29.65], [-9.86, 8.08, 28.43], [-7.27, 8.81, 28.14], [-10.82, 5.6, 27.09], [2.6, 4.8, 27.09], [-10.23, 7.9, 41.1], [1.62, 4.47, 39.8], [-7.84, 10.82, 39.96], [0.73, 1.98, 38.54], [-1.75, 1.26, 38.46], [-10.08, 5.69, 37.27], [1.15, 6.61, 35.96], [-0.33, 1.68, 35.97], [0.22, 4.1, 34.72], [-2.29, 3.38, 34.7], [1.43, 2.18, 33.44], [1.64, 4.48, 32.15], [-7.82, 10.85, 32.17], [0.73, 1.99, 30.95], [-1.79, 1.27, 30.87], [0.92, 4.32, 29.71], [1.12, 6.58, 28.38], [-0.37, 1.74, 28.32], [0.19, 4.1, 27.31], [-2.24, 3.36, 26.82], [-4.24, 5.07, 41.1], [-4.37, 7.29, 39.8], [-1.86, 8.0, 39.96], [-5.25, 4.8, 38.54], [-7.74, 4.08, 38.46], [-4.09, 2.87, 37.27], [-4.84, 9.43, 35.96], [-6.31, 4.51, 35.97], [-5.77, 6.92, 34.72], [-8.28, 6.2, 34.7], [-4.56, 5.0, 33.44], [-4.35, 7.31, 32.15], [-1.84, 8.03, 32.17], [-5.24, 4.78, 30.92], [-7.78, 4.09, 30.88], [-5.11, 7.08, 29.63], [-4.83, 9.44, 28.42], [-6.3, 4.47, 28.37], [-5.84, 6.8, 27.17], [-8.34, 6.21, 27.38]], "largest_force_eV_per_A": 0.062}, "run_times": ["structure search with the learned potential PET-MAD and D3 (160 atoms): 184 s on 16 vCPUs (Intel Xeon).", "r²SCAN+rVV10 potentials and edges of a bulk crystal in our DFT code (2 atoms): 5 s on 16 vCPUs (Intel Xeon).", "HSE06 band edges of a bulk crystal in our DFT code (2 atoms): 6 s on 16 vCPUs (AMD EPYC).", "r²SCAN+rVV10 relaxation of a slab in our DFT code, 5 runs (80 to 160 atoms): 49 to 794 s each on 16 vCPUs (AMD EPYC, Intel Xeon).", "r²SCAN+rVV10 single point of a slab in our DFT code, 2 runs (160 atoms): 496 to 661 s each on 60 vCPUs (Intel Xeon).", "r²SCAN+rVV10 single point of a slab in our DFT code, 3 runs (80 atoms): 93 to 413 s each on 16 vCPUs (AMD EPYC)."]}